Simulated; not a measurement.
{"series": "Pairs of La on a site of Hf with a defect on a site of Hf in monoclinic HfO2, at the charge 0", "what_changes": "the partner", "about": "These values are gathered from the members' own records, and the series may have further members that aren't given here. A pair of members is compared in the methods that have both. The methods disagree on it if two put it in opposite orders, each by more than any stated margin, and it's otherwise too close to tell if one is within that margin. Signs are counted likewise. A percentage is null where the mean size is within the margin. Agreement between methods doesn't show that they're right.", "quantities": [{"quantity": "the relaxation volume, in Å³", "methods_and_checks": ["Plane-wave PAW DFT, from supercells' stresses, with each method on its own lattice. Against measurements, and as a share of their mean size, HSE06 missed the volumes of 12 dopants in Si, Ge, GaAs and diamond by 20% on average, the pressure shifts of 16 levels in Si, Ge, GaAs and InP by 19%, and the traceless dipoles of 6 defects in Si and diamond by 26%, with every clear sign right. Most of those levels' shifts are largely the band's own. No other host was checked, and so no oxide or nitride."], "members": [{"member": "Nb on a site of Hf", "HSE06": 10.5, "DD-r²SCAN": 10.1, "r²SCAN": 10.6}, {"member": "Sn on a site of Hf", "HSE06": 15.2, "DD-r²SCAN": 15.1, "r²SCAN": 15.4}, {"member": "Ta on a site of Hf", "HSE06": 10.2, "DD-r²SCAN": 9.9, "r²SCAN": 10.3}, {"member": "W on a site of Hf", "HSE06": 8.8, "DD-r²SCAN": 8.5, "r²SCAN": 8.9}], "agreement": {"margin": 0.7, "all methods": {"on_each_member's_sign": {"agree": 4, "disagree": 0}, "on_each_pair's_order": {"agree": 5, "disagree": 0, "too_close_to_tell": 1}}, "DD-r²SCAN against HSE06": {"on_each_member's_sign": {"agree": 4, "disagree": 0}, "on_each_pair's_order": {"agree": 5, "disagree": 0, "too_close_to_tell": 1}, "mean_difference": -0.275, "mean_absolute_difference_as_percent_of_the_mean_size": 2.5, "mean_absolute_difference_in_changes_between_members_as_percent_of_their_mean_size": 4.6}, "r²SCAN against HSE06": {"on_each_member's_sign": {"agree": 4, "disagree": 0}, "on_each_pair's_order": {"agree": 5, "disagree": 0, "too_close_to_tell": 1}, "mean_difference": 0.125, "mean_absolute_difference_as_percent_of_the_mean_size": 1.1, "mean_absolute_difference_in_changes_between_members_as_percent_of_their_mean_size": 1.5}}}]}